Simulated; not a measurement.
{"series": "added HF, on fluorinated wurtzite ZnO(0001), with 5.6 bridging F per nm²", "what_changes": "the coverage", "about": "These values are gathered from the members' own records, and the series may have further members that aren't given here. A pair of members is compared in the methods that have both. The methods disagree on it if two put it in opposite orders, each by more than any stated margin, and it's otherwise too close to tell if one is within that margin. Signs are counted likewise. A percentage is null where the mean size is within the margin. Agreement between methods doesn't show that they're right.", "quantities": [{"quantity": "the mean energy of HF(g) → HF(surface, split or whole), in eV", "methods_and_checks": ["r²SCAN+rVV10, on the lowest structures that a search on learned potentials and DFT's relaxations found. A mean or a change counts from the starting surface. RPBE, rev-vdW-DF2 and HSE06 are single points on the r²SCAN+rVV10 structures and lattice, and of those only rev-vdW-DF2 has dispersion. The cell keeps the untreated lattice, so a modified layer can be strained. Energies have no zero-point, thermal or spin–orbit terms, and none is a barrier. These values haven't been checked against measurements."], "members": [{"member": "0.9 per nm², or 1/12 for each (1×1) cell of the unreconstructed face", "note": "Back bonds broken in the cell: 4 (2 of them to the starting surface's bridging OH, NHₓ or F). Added atoms that lie beneath a neighbour, other than H on N, O or a halogen: 1. Still whole: 0 of the 1 HF. New bonds among the surface's own atoms: 1 Zn–O and 2 Zn–F.", "r²SCAN+rVV10": -1.82, "RPBE": -1.18, "rev-vdW-DF2": -1.5, "HSE06": -1.54}, {"member": "1.8 per nm², or 1/6 for each (1×1) cell of the unreconstructed face", "note": "Back bonds broken in the cell: 6 (2 of them to the starting surface's bridging OH, NHₓ or F). Added atoms that lie beneath a neighbour, other than H on N, O or a halogen: 2. Still whole: 0 of the 2 HF. New bonds among the surface's own atoms: 2 Zn–O and 2 Zn–F.", "r²SCAN+rVV10": -1.69, "RPBE": -1.1, "rev-vdW-DF2": -1.4, "HSE06": -1.41}, {"member": "3.7 per nm², or 1/3 for each (1×1) cell of the unreconstructed face", "note": "Back bonds broken in the cell: 9 (1 of them to the starting surface's bridging OH, NHₓ or F). Added atoms that lie beneath a neighbour, other than H on N, O or a halogen: 3. Still whole: 0 of the 4 HF. New bonds among the surface's own atoms: 2 Zn–F and 4 Zn–O.", "r²SCAN+rVV10": -1.58, "RPBE": -0.99, "rev-vdW-DF2": -1.3, "HSE06": -1.31}, {"member": "5.5 per nm², or 1/2 for each (1×1) cell of the unreconstructed face", "note": "Back bonds broken in the cell: 18 (6 of them to the starting surface's bridging OH, NHₓ or F). Added atoms that lie beneath a neighbour, other than H on N, O or a halogen: 0. Still whole: 0 of the 6 HF. New bonds among the surface's own atoms: 12 Zn–F and 6 Zn–O.", "r²SCAN+rVV10": -1.63, "RPBE": -1.05, "rev-vdW-DF2": -1.36, "HSE06": -1.36}, {"member": "7.4 per nm², or 2/3 for each (1×1) cell of the unreconstructed face", "note": "Back bonds broken in the cell: 14 (2 of them to the starting surface's bridging OH, NHₓ or F). Added atoms that lie beneath a neighbour, other than H on N, O or a halogen: 4. Still whole: 0 of the 8 HF. New bonds among the surface's own atoms: 2 Zn–O. Formed, and still on the surface: 4 H₂O (4 bonded to an atom of the surface).", "r²SCAN+rVV10": -1.43, "RPBE": -0.79, "rev-vdW-DF2": -1.18, "HSE06": -1.14}], "agreement": {"margin": 0.03, "all methods": {"on_each_member's_sign": {"agree": 5, "disagree": 0}, "on_each_pair's_order": {"agree": 10, "disagree": 0}}, "RPBE against r²SCAN+rVV10": {"on_each_member's_sign": {"agree": 5, "disagree": 0}, "on_each_pair's_order": {"agree": 10, "disagree": 0}, "mean_difference": 0.608, "mean_absolute_difference_as_percent_of_the_mean_size": 37.3, "mean_absolute_difference_in_changes_between_members_as_percent_of_their_mean_size": 19.1}, "rev-vdW-DF2 against r²SCAN+rVV10": {"on_each_member's_sign": {"agree": 5, "disagree": 0}, "on_each_pair's_order": {"agree": 10, "disagree": 0}, "mean_difference": 0.282, "mean_absolute_difference_as_percent_of_the_mean_size": 17.3, "mean_absolute_difference_in_changes_between_members_as_percent_of_their_mean_size": 18.0}, "HSE06 against r²SCAN+rVV10": {"on_each_member's_sign": {"agree": 5, "disagree": 0}, "on_each_pair's_order": {"agree": 10, "disagree": 0}, "mean_difference": 0.278, "mean_absolute_difference_as_percent_of_the_mean_size": 17.1, "mean_absolute_difference_in_changes_between_members_as_percent_of_their_mean_size": 5.6}}}, {"quantity": "the rise of the vacuum level over the slab's inside, in eV", "methods_and_checks": ["r²SCAN+rVV10, on the lowest structures that a search on learned potentials and DFT's relaxations found. A mean or a change counts from the starting surface. RPBE, rev-vdW-DF2 and HSE06 are single points on the r²SCAN+rVV10 structures and lattice, and of those only rev-vdW-DF2 has dispersion. The cell keeps the untreated lattice, so a modified layer can be strained. Energies have no zero-point, thermal or spin–orbit terms, and none is a barrier. These values haven't been checked against measurements. A rebuilt layer's shift of levels depends on the structure that its search ended in, which all the methods share. In 76 such layers a second search moved it by a mean 22% (0.24 eV) in r²SCAN+rVV10, and by up to 2 eV, with a change of sign. It moved 78 plain overlayers' shifts by a mean 4%, and seven of those by 0.05 to 0.5 eV."], "members": [{"member": "0.9 per nm², or 1/12 for each (1×1) cell of the unreconstructed face", "r²SCAN+rVV10": -0.24, "RPBE": -0.24, "rev-vdW-DF2": -0.25, "HSE06": -0.21}, {"member": "1.8 per nm², or 1/6 for each (1×1) cell of the unreconstructed face", "r²SCAN+rVV10": -0.46, "RPBE": -0.46, "rev-vdW-DF2": -0.49, "HSE06": -0.41}, {"member": "3.7 per nm², or 1/3 for each (1×1) cell of the unreconstructed face", "r²SCAN+rVV10": -0.95, "RPBE": -0.93, "rev-vdW-DF2": -0.99, "HSE06": -0.87}, {"member": "5.5 per nm², or 1/2 for each (1×1) cell of the unreconstructed face", "r²SCAN+rVV10": -1.0, "RPBE": -0.98, "rev-vdW-DF2": -1.07, "HSE06": -0.88}, {"member": "7.4 per nm², or 2/3 for each (1×1) cell of the unreconstructed face", "r²SCAN+rVV10": -0.29, "RPBE": -0.31, "rev-vdW-DF2": -0.37, "HSE06": -0.14}], "agreement": {"margin": 0.03, "all methods": {"on_each_member's_sign": {"agree": 5, "disagree": 0}, "on_each_pair's_order": {"agree": 8, "disagree": 1, "too_close_to_tell": 1}}, "RPBE against r²SCAN+rVV10": {"on_each_member's_sign": {"agree": 5, "disagree": 0}, "on_each_pair's_order": {"agree": 10, "disagree": 0}, "mean_difference": 0.004, "mean_absolute_difference_as_percent_of_the_mean_size": 2.0, "mean_absolute_difference_in_changes_between_members_as_percent_of_their_mean_size": 4.6}, "rev-vdW-DF2 against r²SCAN+rVV10": {"on_each_member's_sign": {"agree": 5, "disagree": 0}, "on_each_pair's_order": {"agree": 10, "disagree": 0}, "mean_difference": -0.046, "mean_absolute_difference_as_percent_of_the_mean_size": 7.8, "mean_absolute_difference_in_changes_between_members_as_percent_of_their_mean_size": 8.3}, "HSE06 against r²SCAN+rVV10": {"on_each_member's_sign": {"agree": 5, "disagree": 0}, "on_each_pair's_order": {"agree": 8, "disagree": 1, "too_close_to_tell": 1}, "mean_difference": 0.086, "mean_absolute_difference_as_percent_of_the_mean_size": 14.6, "mean_absolute_difference_in_changes_between_members_as_percent_of_their_mean_size": 14.2}}}, {"quantity": "the energy to take off ZnF₂(g), in eV", "methods_and_checks": ["r²SCAN+rVV10. Each value is one local removal from the lowest structure that a search found, with ligands from within 5 Å. What stays behind was only relaxed, so a value is an upper bound, and can jump by several eV between members with the atom that was within reach and how well its hole heals. All the methods share those structures, so their agreement doesn't make such a jump a trend in etching. None has been checked against a measurement. RPBE, rev-vdW-DF2 and HSE06 are single points on the r²SCAN+rVV10 structures and lattice, and of those only rev-vdW-DF2 has dispersion. The cell keeps the untreated lattice, so a modified layer can be strained. Energies have no zero-point, thermal or spin–orbit terms, and none is a barrier."], "members": [{"member": "0.9 per nm², or 1/12 for each (1×1) cell of the unreconstructed face", "note": "Bonds cut: 3 Zn–O and 5 Zn–F. It had 1 of its 2 ligands, and took 1 from other atoms.", "r²SCAN+rVV10": 4.46, "RPBE": 2.77, "rev-vdW-DF2": 3.74, "HSE06": 3.68}, {"member": "1.8 per nm², or 1/6 for each (1×1) cell of the unreconstructed face", "note": "Bonds cut: 2 Zn–O and 6 Zn–F. It had 2 of its 2 ligands already.", "r²SCAN+rVV10": 4.24, "RPBE": 2.37, "rev-vdW-DF2": 3.47, "HSE06": 3.37}, {"member": "3.7 per nm², or 1/3 for each (1×1) cell of the unreconstructed face", "note": "Bonds cut: 1 Zn–O and 7 Zn–F. It had 2 of its 2 ligands already.", "r²SCAN+rVV10": 4.26, "RPBE": 2.36, "rev-vdW-DF2": 3.48, "HSE06": 3.36}, {"member": "5.5 per nm², or 1/2 for each (1×1) cell of the unreconstructed face", "note": "Bonds cut: 6 Zn–F and 2 Zn–O. It had 2 of its 2 ligands already.", "r²SCAN+rVV10": 4.77, "RPBE": 2.72, "rev-vdW-DF2": 3.93, "HSE06": 3.85}, {"member": "7.4 per nm², or 2/3 for each (1×1) cell of the unreconstructed face", "note": "Bonds cut: 1 Zn–O and 7 Zn–F. It had 2 of its 2 ligands already.", "r²SCAN+rVV10": 3.74, "RPBE": 1.47, "rev-vdW-DF2": 2.87, "HSE06": 2.63}], "agreement": {"margin": 0.03, "all methods": {"on_each_member's_sign": {"agree": 5, "disagree": 0}, "on_each_pair's_order": {"agree": 8, "disagree": 1, "too_close_to_tell": 1}}, "RPBE against r²SCAN+rVV10": {"on_each_member's_sign": {"agree": 5, "disagree": 0}, "on_each_pair's_order": {"agree": 8, "disagree": 1, "too_close_to_tell": 1}, "mean_difference": -1.96, "mean_absolute_difference_as_percent_of_the_mean_size": 45.6, "mean_absolute_difference_in_changes_between_members_as_percent_of_their_mean_size": 58.8}, "rev-vdW-DF2 against r²SCAN+rVV10": {"on_each_member's_sign": {"agree": 5, "disagree": 0}, "on_each_pair's_order": {"agree": 9, "disagree": 0, "too_close_to_tell": 1}, "mean_difference": -0.796, "mean_absolute_difference_as_percent_of_the_mean_size": 18.5, "mean_absolute_difference_in_changes_between_members_as_percent_of_their_mean_size": 16.2}, "HSE06 against r²SCAN+rVV10": {"on_each_member's_sign": {"agree": 5, "disagree": 0}, "on_each_pair's_order": {"agree": 9, "disagree": 0, "too_close_to_tell": 1}, "mean_difference": -0.916, "mean_absolute_difference_as_percent_of_the_mean_size": 21.3, "mean_absolute_difference_in_changes_between_members_as_percent_of_their_mean_size": 31.1}}}, {"quantity": "the energy to take off H₂O(g), in eV", "methods_and_checks": ["r²SCAN+rVV10. Each value is one local removal from the lowest structure that a search found, with ligands from within 5 Å. What stays behind was only relaxed, so a value is an upper bound, and can jump by several eV between members with the atom that was within reach and how well its hole heals. All the methods share those structures, so their agreement doesn't make such a jump a trend in etching. None has been checked against a measurement. RPBE, rev-vdW-DF2 and HSE06 are single points on the r²SCAN+rVV10 structures and lattice, and of those only rev-vdW-DF2 has dispersion. The cell keeps the untreated lattice, so a modified layer can be strained. Energies have no zero-point, thermal or spin–orbit terms, and none is a barrier."], "members": [{"member": "1.8 per nm², or 1/6 for each (1×1) cell of the unreconstructed face", "note": "Bonds cut: 3 Zn–O and 1 O–H. It had 1 of its 2 ligands, and took 1 from other atoms. With the rest in its lowest known form it would be 1.42 eV in r²SCAN+rVV10.", "r²SCAN+rVV10": 2.21, "RPBE": 1.49, "rev-vdW-DF2": 1.93, "HSE06": 1.91}, {"member": "3.7 per nm², or 1/3 for each (1×1) cell of the unreconstructed face", "note": "Bonds cut: 3 Zn–O and 1 O–H. It had 1 of its 2 ligands, and took 1 from other atoms.", "r²SCAN+rVV10": 2.25, "RPBE": 1.39, "rev-vdW-DF2": 1.92, "HSE06": 1.9}, {"member": "5.5 per nm², or 1/2 for each (1×1) cell of the unreconstructed face", "note": "Bonds cut: 1 O–H and 3 Zn–O. It had 1 of its 2 ligands, and took 1 from other atoms.", "r²SCAN+rVV10": 2.5, "RPBE": 1.73, "rev-vdW-DF2": 2.21, "HSE06": 2.16}, {"member": "7.4 per nm², or 2/3 for each (1×1) cell of the unreconstructed face", "note": "Bonds cut: 2 Zn–O. It had 2 of its 2 ligands already.", "r²SCAN+rVV10": 1.15, "RPBE": 0.23, "rev-vdW-DF2": 0.94, "HSE06": 0.76}], "agreement": {"margin": 0.03, "all methods": {"on_each_member's_sign": {"agree": 4, "disagree": 0}, "on_each_pair's_order": {"agree": 5, "disagree": 1}}, "RPBE against r²SCAN+rVV10": {"on_each_member's_sign": {"agree": 4, "disagree": 0}, "on_each_pair's_order": {"agree": 5, "disagree": 1}, "mean_difference": -0.818, "mean_absolute_difference_as_percent_of_the_mean_size": 40.3, "mean_absolute_difference_in_changes_between_members_as_percent_of_their_mean_size": 16.9}, "rev-vdW-DF2 against r²SCAN+rVV10": {"on_each_member's_sign": {"agree": 4, "disagree": 0}, "on_each_pair's_order": {"agree": 5, "disagree": 0, "too_close_to_tell": 1}, "mean_difference": -0.278, "mean_absolute_difference_as_percent_of_the_mean_size": 13.7, "mean_absolute_difference_in_changes_between_members_as_percent_of_their_mean_size": 9.0}, "HSE06 against r²SCAN+rVV10": {"on_each_member's_sign": {"agree": 4, "disagree": 0}, "on_each_pair's_order": {"agree": 5, "disagree": 0, "too_close_to_tell": 1}, "mean_difference": -0.345, "mean_absolute_difference_as_percent_of_the_mean_size": 17.0, "mean_absolute_difference_in_changes_between_members_as_percent_of_their_mean_size": 6.8}}}]}